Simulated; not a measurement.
{"formula": "BiAuO3", "space_group": "Pbcm", "property": "phonon spectrum", "method": {"name": "harmonic phonons by finite displacements in r²SCAN", "program": "The DFT code for the forces and phonopy 4.13 for the interpolation, with our own scripts for the force constants and sums", "known_error": "In our tests of r²SCAN on insulators without moments, the highest optical frequency at Γ, without any longitudinal shift, was typically 1.3% from the measured one (91 crystals) and the entropy at 298 K 1.2% (62), with nine in ten within about 6 and 4%, but one soft polar mode was 30% too low."}, "notes": ["The force constants are from frozen waves at 8 distinct wavevectors, on a superlattice that is at least 8 Å across.", "The LO–TO splitting is from Born charges and ε∞ found by perturbation theory with r²SCAN.", "The sums over the modes are given whether or not the crystal survives to each temperature, and leave out anharmonicity and thermal expansion.", "An instability between the calculated wavevectors could be missed, as could a weak one to a uniform strain.", "The Debye temperature is that of a Debye spectrum with the same mean frequency, and can lie far from the usual one, which rests on the sound waves.", "The dispersion's lines are in the reciprocal axes of the conventional cell, and run from Γ up to the wave that doubles the primitive cell. A point with * is interpolated, which is least sure for the lowest branches, and can make a real mode imaginary. At ζ = 0 the longitudinal modes have their shift for that direction. On a superlattice under 10 Å across, a low mode with * can be off by half or more, as one was in our test of HfVGe. Here the interpolation may well make the lowest modes too soft.", "Wavevectors q are in the reciprocal axes of the conventional cell.", "The vibrations are calculated without spin–orbit coupling, which can shift them with such heavy atoms."], "caution": "Some of these results are doubtful; see the notes after them.", "values": {"has_imaginary_modes": false, "highest_frequency_cm-1": 662, "optical_frequencies_at_gamma_cm-1": [34, 49, 54, 63, 66, 71, 76, 88, 90, 91, 94, 97, 97, 98, 99, 119, 125, 129, 134, 140, 148, 162, 168, 236, 248, 251, 253, 253, 257, 272, 277, 280, 288, 297, 304, 367, 375, 390, 410, 425, 445, 449, 467, 484, 492, 546, 567, 586, 587, 601, 616, 631, 633, 635, 638, 650, 662], "frequencies_at_zone_boundary_cm-1": {"q = (0, 1/2, 0)": [24, 24, 27, 27, 46, 46, 66, 66, 74, 74, 81, 81, 97, 97, 98, 98, 100, 100, 128, 128, 139, 139, 154, 154, 162, 162, 246, 246, 251, 251, 255, 255, 266, 266, 294, 294, 300, 300, 380, 380, 397, 397, 448, 448, 469, 469, 489, 489, 554, 554, 596, 596, 616, 616, 632, 632, 637, 637, 661, 661], "q = (1/2, 1/2, 0)": [40, 40, 48, 48, 61, 61, 63, 63, 74, 74, 84, 84, 94, 94, 98, 98, 109, 109, 129, 129, 151, 151, 153, 153, 158, 158, 210, 210, 229, 229, 268, 268, 294, 294, 316, 316, 322, 322, 344, 344, 362, 362, 434, 434, 440, 440, 496, 496, 546, 546, 587, 587, 596, 596, 633, 633, 643, 643, 647, 647], "q = (1/2, 0, 0)": [45, 45, 46, 51, 61, 61, 63, 64, 71, 72, 74, 80, 84, 98, 107, 109, 111, 116, 117, 121, 128, 150, 157, 157, 160, 166, 215, 222, 232, 233, 254, 278, 288, 297, 297, 309, 321, 335, 341, 349, 357, 378, 417, 440, 441, 444, 495, 497, 538, 559, 570, 584, 604, 620, 621, 632, 633, 645, 647, 652], "q = (0, 1/2, 1/2)": [55, 55, 55, 55, 65, 65, 65, 65, 87, 87, 87, 87, 104, 104, 104, 104, 134, 134, 134, 134, 150, 150, 150, 150, 206, 206, 206, 206, 241, 241, 241, 241, 300, 300, 300, 300, 360, 360, 360, 360, 387, 387, 387, 387, 468, 468, 468, 468, 578, 578, 578, 578, 627, 627, 627, 627, 647, 647, 647, 647], "q = (0, 0, 1/2)": [57, 57, 57, 57, 63, 63, 65, 65, 85, 85, 88, 88, 102, 102, 107, 107, 133, 133, 140, 140, 145, 145, 153, 153, 200, 200, 203, 203, 218, 218, 270, 270, 299, 299, 302, 302, 357, 357, 361, 361, 374, 374, 396, 396, 466, 466, 470, 470, 569, 569, 588, 588, 622, 622, 630, 630, 645, 645, 649, 649], "q = (1/2, 0, 1/2)": [60, 60, 60, 60, 66, 66, 67, 67, 85, 85, 85, 85, 105, 105, 110, 110, 112, 112, 120, 120, 128, 128, 145, 145, 193, 193, 227, 227, 241, 241, 252, 252, 286, 286, 301, 301, 338, 338, 359, 359, 395, 395, 406, 406, 469, 469, 469, 469, 554, 554, 572, 572, 609, 609, 620, 620, 638, 638, 639, 639], "q = (1/2, 1/2, 1/2)": [61, 61, 61, 61, 68, 68, 68, 68, 82, 82, 82, 82, 107, 107, 107, 107, 117, 117, 117, 117, 137, 137, 137, 137, 212, 212, 212, 212, 245, 245, 245, 245, 291, 291, 291, 291, 351, 351, 351, 351, 400, 400, 400, 400, 469, 469, 469, 469, 562, 562, 562, 562, 616, 616, 616, 616, 638, 638, 638, 638]}, "dispersion_cm-1": {"(ζ, 0, 0)": {"ζ = 0": [0, 0, 0, 34, 49, 54, 63, 66, 76, 77, 88, 90, 94, 97, 97, 98, 99, 116, 119, 125, 129, 134, 140, 148, 162, 168, 236, 251, 253, 253, 257, 272, 277, 280, 288, 297, 304, 328, 367, 375, 390, 410, 425, 445, 449, 472, 484, 497, 546, 567, 586, 587, 601, 631, 633, 635, 638, 648, 650, 662], "ζ = 1/4*": [23, 35, 40, 45, 49, 54, 58, 58, 71, 74, 77, 86, 86, 102, 112, 112, 113, 118, 118, 121, 126, 137, 146, 149, 164, 166, 231, 245, 255, 258, 264, 273, 276, 280, 299, 301, 303, 321, 354, 370, 378, 395, 435, 436, 443, 445, 492, 495, 541, 562, 577, 584, 603, 625, 627, 631, 633, 644, 651, 658], "ζ = 1/2": [45, 45, 46, 51, 61, 61, 63, 64, 71, 72, 74, 80, 84, 98, 107, 109, 111, 116, 117, 121, 128, 150, 157, 157, 160, 166, 215, 222, 232, 233, 254, 278, 288, 297, 297, 309, 321, 335, 341, 349, 357, 378, 417, 440, 441, 444, 495, 497, 538, 559, 570, 584, 604, 620, 621, 632, 633, 645, 647, 652]}, "(0, ζ, 0)": {"ζ = 0": [0, 0, 0, 40, 49, 54, 63, 66, 71, 76, 88, 90, 91, 94, 97, 97, 98, 101, 125, 129, 134, 140, 148, 155, 162, 168, 236, 248, 251, 253, 253, 257, 272, 277, 280, 288, 297, 328, 367, 375, 390, 410, 445, 449, 467, 472, 484, 492, 546, 567, 586, 601, 616, 617, 631, 633, 635, 638, 660, 662], "ζ = 1/4*": [12, 14, 23, 35, 39, 62, 63, 64, 67, 78, 84, 85, 95, 96, 97, 97, 98, 101, 126, 130, 136, 144, 145, 158, 160, 166, 238, 249, 253, 253, 256, 256, 262, 271, 289, 290, 296, 317, 371, 384, 387, 407, 446, 449, 467, 471, 485, 491, 548, 562, 590, 600, 616, 617, 631, 633, 636, 638, 661, 661], "ζ = 1/2": [24, 24, 27, 27, 46, 46, 66, 66, 74, 74, 81, 81, 97, 97, 98, 98, 100, 100, 128, 128, 139, 139, 154, 154, 162, 162, 246, 246, 251, 251, 255, 255, 266, 266, 294, 294, 300, 300, 380, 380, 397, 397, 448, 448, 469, 469, 489, 489, 554, 554, 596, 596, 616, 616, 632, 632, 637, 637, 661, 661]}, "(0, 0, ζ)": {"ζ = 0": [0, 0, 0, 34, 49, 54, 63, 66, 71, 76, 90, 91, 94, 97, 97, 98, 99, 119, 121, 125, 129, 134, 140, 148, 168, 177, 236, 248, 251, 253, 256, 257, 272, 277, 288, 297, 304, 308, 367, 375, 390, 410, 425, 445, 449, 467, 484, 492, 567, 586, 587, 601, 611, 616, 633, 635, 638, 650, 656, 662], "ζ = 1/4*": [28, 33, 49, 53, 53, 65, 65, 67, 75, 81, 84, 93, 94, 102, 103, 104, 117, 125, 125, 128, 139, 142, 153, 159, 181, 190, 215, 231, 233, 235, 248, 284, 287, 293, 294, 295, 317, 322, 368, 371, 381, 394, 410, 440, 454, 455, 478, 483, 562, 577, 586, 606, 612, 614, 630, 642, 643, 648, 652, 654], "ζ = 1/2": [57, 57, 57, 57, 63, 63, 65, 65, 85, 85, 88, 88, 102, 102, 107, 107, 133, 133, 140, 140, 145, 145, 153, 153, 200, 200, 203, 203, 218, 218, 270, 270, 299, 299, 302, 302, 357, 357, 361, 361, 374, 374, 396, 396, 466, 466, 470, 470, 569, 569, 588, 588, 622, 622, 630, 630, 645, 645, 649, 649]}}, "density_of_states": {"bin_width_cm-1": 40, "percent_of_modes": [2, 13, 14, 11, 2, 4, 7, 7, 4, 5, 3, 5, 2, 2, 5, 7, 6]}, "mean_frequency_cm-1": 291, "mean_frequency_by_element_cm-1": {"Bi": 94, "Au": 152, "O": 402}, "debye_temperature_of_the_mean_frequency_K": 558, "widest_gap_cm-1": 41, "branch_groups": [{"branches": 48, "range_cm-1": [0, 497], "kinetic_energy_percent": {"O": 51, "Bi": 25, "Au": 24}}, {"branches": 12, "range_cm-1": [538, 662], "kinetic_energy_percent": {"O": 95}}], "zero_point_energy_meV_per_atom": 54.1, "vibrational_free_energy_meV_per_atom": {"50 K": 53, "100 K": 50, "200 K": 35, "298 K": 11, "600 K": -99, "1000 K": -302}, "vibrational_entropy_J_per_K_mol_atoms": {"50 K": 3.7, "100 K": 9.5, "200 K": 19.3, "298 K": 26.8, "600 K": 42.4, "1000 K": 54.7}, "isochoric_heat_capacity_J_per_K_mol_atoms": {"50 K": 6.0, "100 K": 11.0, "200 K": 17.2, "298 K": 20.4, "600 K": 23.6, "1000 K": 24.4}, "isochoric_specific_heat_at_298_K_J_per_g_K": 0.225, "mean_on_site_force_constant_N_per_m": {"Bi": 141, "Au": 470, "O": 180}, "rms_displacement_along_one_axis_at_298_K_Å": null, "rms_displacement_along_one_axis_at_0_K_Å": null, "rms_displacement_by_axis_at_298_K_Å": null}, "structure": {"cell": {"a": 4.057, "b": 13.06, "c": 5.599}, "sites": [["Bi", "4d", 0.2044, 0.0765, 0.25], ["Au", "4d", 0.4119, 0.8293, 0.25], ["O", "4c", 0.3461, 0.25, 0], ["O", "8e", 0.2299, 0.5732, 0.5109]], "relaxed_in": "r²SCAN", "starting_structure": "a guess, made by putting other elements into another crystal's structure, and relaxing or resizing it with learned potentials"}, "ground_state": {"method": "r²SCAN", "program": "dft", "energy_above_hull_meV_per_atom": 5, "magnetic_order": "none"}, "notes_on_the_results": {"notes": ["No mode is imaginary at the wavevectors that were calculated. Between them the interpolation dips to 5i cm⁻¹ in a few modes, which is probably its own error. Calculated directly at q = (1/8, 1/4, 0), where it gave 3i, the lowest mode is 17 cm⁻¹.", "The optical frequencies at Γ are without the shift of the longitudinal modes, which takes none above the highest.", "The zone's boundary is listed only where a wave doubles the cell. The softest mode there has 53% of its kinetic energy on Bi, 37% on Au and 10% on O, and moves the atoms mostly along a. Bi moves furthest.", "The displacements are unsettled and may be far off, and the sums at 50 to 200 K are less sure than the rest, since they rest on the longest waves, which the interpolation makes too soft.", "The remaining notes are on the crystal's structure and ground state.", "In our tests on compounds of Rh, Ir, Pd, Pt or Au with oxygen or a halogen, so narrow a gap in r²SCAN was typically 45 to 65% narrower than HSE06's, which may itself be too wide."]}, "run_times": {"this_property": ["r²SCAN single point, 2 runs (20 atoms): 29 s (80 k-points) and 32 s (96 k-points) on 4 vCPUs (AMD EPYC).", "r²SCAN single point, 94 runs: from 16 s (20 atoms, 96 k-points) to 5.1 min (160 atoms, 10 k-points) on 16 vCPUs (AMD EPYC), summing to 2.0 h.", "r²SCAN DFPT permittivity and Born charges with their ground state (20 atoms, 80 k-points, further k-points of its own for the field's response): 44 s on 16 vCPUs (AMD EPYC).", "phonopy, phonon spectrum and thermal properties from given force constants (20 atoms): 4 s on 4 vCPUs (AMD EPYC).", "phonopy, phonon density of states from given force constants (20 atoms): 2 s on 4 vCPUs (AMD EPYC).", "phonopy, phonon dispersion from given force constants (20 atoms): 2 s on 4 vCPUs (AMD EPYC).", "Together these used 32 vCPU-hours."]}}